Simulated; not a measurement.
{"material": "I-42d MgGeP₂(110) on F-43m CdTe(100)", "family": "junctions of semiconductors and insulators", "design": {"substrate": "CdTe", "film": "MgGeP2", "fit": 1}, "method": "One abrupt interface between two stoichiometric slabs in vacuum, at 0 K, with the film strained to the substrate. Indices are on the axes of each space group's standard setting. Each crystal was relaxed beforehand in r²SCAN+rVV10 in VASP. The learned potential PET-MAD ranked its faces and endings, and with D3 chose the arrangement, and but for magnetic metals and some other magnets set the film's thinning and inner displacements and each slab's far face, which DFT holds as they are. r²SCAN+rVV10 in our DFT code (PAW, 480 eV, dipole correction) relaxed up to 6 Å on each side of the interface, and the same atoms of each slab alone, for up to three pairs of endings. The values are those of the pair with the highest work of separation less the cost of its two cuts, which is the potential's less what the bare slabs gain in DFT. Band edges are those of the unstrained bulk crystals in HSE06, plus any spin–orbit shift from r²SCAN in VASP, lined up by the atoms' potentials in each slab's middle, and followed to the interface along any field there.", "check_against_measurements": {"summary": "The valence offsets were compared with published measurements on 103 pairs, whatever face was measured, and the conduction offsets on 40, many of them derived from measured gaps. They were 0.91 and 0.93 eV off (root mean square). Half of the valence offsets were within 0.38 eV, but 19 missed by over 1 eV, and the worst by 3.9 eV. Sorted afterwards, those with a face that is said to be made neutral by a partly filled plane, or with a warning of a field, did no better than predicting no change, and those with a gap of over 6 eV were about 1.2 eV off. The work and the dipole are unchecked. About a fifth of the library was added after this comparison: most of its magnets, ordered alloys and semimetals, every crystal of over 24 atoms, and those with Pr, Nd or a noble gas.", "properties": {"valence offset": {"bar": "missed, with a mean error in a change of 0.92 eV, against a bar of 0.35 and 1.76 for predicting no change", "least_change_taken_as_resolved": "0.95 eV"}, "conduction offset": {"bar": "missed, with a mean error in a change of 0.70 eV, against a bar of 0.35 and 1.42 for predicting no change", "least_change_taken_as_resolved": "0.95 eV"}}}, "known_limit": "Our DFT code often warns that a k-mesh, which is shifted off Γ, lacks the crystal's symmetry. For 107 bulk crystals with that warning, the HSE06 gaps were within 0.1 eV of VASP's. Its effect on the slabs is untested.", "warnings": ["Nothing tests how far the two crystals would react in time, or whether this interface could be grown. Other faces, endings or oxygen contents can give very different values."], "caution": "Some of these results are doubtful; see the notes after them.", "substrate": {"formula": "CdTe", "space_group": "F-43m", "lattice_lengths_A": [6.527, 6.527, 6.527], "face": "(100)", "cells_in_the_ending": 2, "outer_planes_before_relaxing": "Cd, Te₂ at 1.6 Å", "on_the_relaxed_bare_face": "each element's outermost atom lies at a depth of 0.0 Å for Cd and 0.0 Å for Te", "hse06_gap_eV": 1.29, "r2scan_rvv10_gap_without_spin_orbit_coupling_eV": 1.17, "spin_orbit_coupling_included": true, "bare_ionisation_energy_eV": 5.3, "bare_electron_affinity_eV": 4.01}, "film": {"formula": "MgGeP2", "space_group": "I-42d", "lattice_lengths_A": [5.746, 5.746, 10.588], "face": "(110)", "cells_in_the_ending": 1, "outer_planes_before_relaxing": "MgGeP₂, MgGeP₂ at 2.2 Å", "on_the_relaxed_bare_face": "each element's outermost atom lies at a depth of 0.0 Å for P, 0.7 Å for Mg and 0.8 Å for Ge", "note": "The lattice lengths are the unstrained crystal's, and the bare levels the strained film's.", "hse06_gap_eV": 2.09, "r2scan_rvv10_gap_without_spin_orbit_coupling_eV": 1.67, "spin_orbit_coupling_included": true, "bare_ionisation_energy_eV": 5.74, "bare_electron_affinity_eV": 3.66}, "fit": "3 cells of MgGeP₂(110) on 6 of CdTe(100), with [1-11] along [001], in 127.8 Å² and 192 atoms; the film is strained by +3.8% and −4.5% in the plane and −0.1% along its normal", "values": {"valence_offset_eV": -0.29, "conduction_offset_eV": 0.5, "work_of_separation_J_per_m2": 0.46, "shortest_distance_across_A": 2.52, "interface_dipole_eV": 0.15, "alignment": "straddling (type I), with the lower conduction edge in CdTe and the higher valence edge in CdTe"}, "standard_errors": {}, "definitions": {"valence_offset_eV": "The film's valence edge less the substrate's.", "conduction_offset_eV": "The film's conduction edge less the substrate's.", "work_of_separation_J_per_m2": "The energy to part the interface into two relaxed slabs, with the film still strained.", "shortest_distance_across_A": "The shortest distance between an atom of the substrate and one of the film.", "interface_dipole_eV": "How far joining raises the film's levels against the substrate's, from where a common vacuum level puts them."}, "search": ["the learned potential PET-MAD, with D3's dispersion, relaxed 32 placings of 2 pairs of endings, and has a work of separation of 0.46 J/m² for this one", "CdTe(100) is made neutral by a partly filled outer plane, and ends, before relaxing and in 2 cells of its face, in Cd, Te₂ at 1.6 Å", "MgGeP₂ ends, before relaxing and in one cell of its face, in MgGeP₂, MgGeP₂ at 2.2 Å"], "other_endings": ["in the same DFT with CdTe ending in Te, Cd₂ at 1.6 Å, which ranks 0.08 J/m² behind: valence offset +0.02 eV, conduction offset +0.82 eV, dipole −0.49 eV and work of separation 0.63 J/m², with a bare ionisation energy of 6.25 eV for CdTe and P–Te nearest across (its joined cell's furthest atom, of Te, moved 1.92 Å; less sure, for a rearranged joined cell)"], "bonding": "shortest distance across 2.52 Å (Ge–Cd, the film's atom first); contacts within 1.17 times their covalent radii and 0.7 Å of both atoms' shortest: Ge–Cd 1.6 per nm² at 2.52–2.95 Å, P–Te 0.8 per nm² at 2.53 Å, P–Cd 3.1 per nm² at 2.61–2.82 Å, Mg–Te 2.3 per nm² at 2.92–3.23 Å", "structure": {"cell_A": [[4.615, 4.615, 0.0], [-13.846, 13.846, 0.0], [0.0, 0.0, 53.76]], "symbols": "Cd Te Te Cd Cd Te Te Cd Cd Te Te Cd Cd Te Te Cd Cd Te Te Cd Cd Te Te Cd Cd Te Te Cd Cd Te Te Cd Cd Te Te Cd Cd Te Te Cd Cd Te Te Cd Cd Te Te Cd Cd Te Te Cd Cd Te Te Cd Cd Te Te Cd Cd Te Te Cd Cd Te Te Cd Cd Te Te Cd Cd Te Te Cd Cd Te Te Cd Cd Te Te Cd P Mg Ge P P Mg Ge P P Mg Ge P P Mg Ge P P Mg Ge P P Mg Ge P P Mg Ge P P Mg Ge P P Mg Ge P P Mg Ge P P Mg Ge P P Mg Ge P P Mg Ge P P Mg Ge P P Mg Ge P P Mg Ge P P Mg Ge P P Mg Ge P P Mg Ge P P Mg Ge P P Mg Ge P P Mg Ge P P Mg Ge P P Mg Ge P P Mg Ge P P Mg Ge P P Mg Ge P", "substrate_atoms": 84, "positions_from_the_learned_potential_A": [[-11.54, 16.15, 7.31], [-0.32, 2.31, 7.35], [0.32, 6.92, 7.34], [-4.61, 4.62, 9.02], [0.0, 4.62, 9.03], [2.31, 4.6, 10.67], [-2.31, 4.63, 10.67], [-2.31, 6.92, 12.3], [-2.31, 2.31, 12.3], [0.0, 2.31, 13.93], [-0.0, 6.92, 13.93], [-0.0, 0.0, 15.56], [-0.0, 4.62, 15.56], [2.31, 4.62, 17.19], [-2.31, 4.62, 17.19], [-2.31, 6.92, 18.83], [-2.31, 2.31, 18.83], [-0.0, 2.31, 20.46], [-0.0, 6.92, 20.46], [-0.0, 0.0, 22.09], [-0.0, 4.62, 22.09], [2.28, 4.8, 23.67], [-2.31, 4.72, 23.72], [-11.3, 16.26, 25.11], [-2.15, 2.49, 25.37], [0.22, 1.8, 26.58], [-0.01, 6.94, 27.0], [0.81, 4.06, 27.83], [-2.31, 6.92, 7.31], [-4.94, 6.93, 7.35], [-4.3, 11.54, 7.34], [-9.23, 9.23, 9.02], [-4.62, 9.23, 9.03], [-2.31, 9.22, 10.67], [-6.92, 9.25, 10.67], [-6.92, 11.54, 12.3], [-6.92, 6.92, 12.3], [-4.62, 6.92, 13.93], [-4.62, 11.54, 13.93], [-4.62, 4.62, 15.56], [-4.62, 9.23, 15.56], [-2.31, 9.23, 17.19], [-6.92, 9.23, 17.19], [-6.92, 11.54, 18.83], [-6.92, 6.92, 18.83], [-4.62, 6.92, 20.46], [-4.62, 11.54, 20.46], [-4.62, 4.62, 22.09], [-4.62, 9.23, 22.09], [-2.33, 9.21, 23.76], [-6.94, 9.11, 23.77], [-2.49, 6.98, 25.46], [-2.46, 11.43, 25.5], [-4.67, 6.35, 27.1], [-4.92, 11.49, 26.97], [-5.38, 8.99, 27.99], [-6.93, 11.53, 7.31], [-9.55, 11.54, 7.35], [-8.91, 16.15, 7.34], [0.0, 0.0, 9.02], [-9.23, 13.85, 9.03], [-6.92, 13.83, 10.67], [-11.54, 13.86, 10.67], [2.31, 2.31, 12.3], [-11.54, 11.54, 12.3], [-9.23, 11.54, 13.93], [-9.23, 16.15, 13.93], [-9.23, 9.23, 15.56], [-9.23, 13.85, 15.56], [-6.92, 13.85, 17.19], [-11.54, 13.85, 17.19], [2.31, 2.31, 18.83], [-11.54, 11.54, 18.83], [-9.23, 11.54, 20.46], [-9.23, 16.15, 20.46], [-9.23, 9.23, 22.09], [-9.23, 13.85, 22.09], [-6.94, 13.91, 23.74], [-11.49, 13.86, 23.65], [-7.17, 11.53, 25.24], [-11.42, 11.63, 25.41], [-9.24, 11.46, 27.14], [-9.16, 16.75, 26.93], [-9.24, 14.17, 27.68], [-4.29, 8.01, 46.45], [-2.55, 6.39, 45.75], [-6.17, 7.29, 45.6], [-7.88, 8.78, 46.05], [-1.88, 10.13, 44.17], [-4.13, 9.11, 44.12], [-0.25, 8.45, 44.04], [-5.85, 10.94, 43.85], [-8.18, 8.68, 42.12], [-6.45, 6.84, 41.98], [-2.54, 6.11, 41.95], [-4.15, 7.82, 41.89], [-5.69, 10.88, 40.08], [-0.29, 8.38, 39.94], [-4.1, 9.17, 39.96], [-2.04, 10.19, 39.83], [-4.35, 7.88, 38.05], [-2.59, 6.08, 37.93], [-6.41, 6.86, 37.91], [-8.0, 8.58, 37.8], [-1.85, 10.11, 36.01], [-4.13, 9.15, 35.88], [-0.25, 8.4, 35.9], [-5.89, 10.96, 35.77], [-8.18, 8.68, 33.97], [-6.42, 6.9, 33.98], [-2.57, 6.09, 33.83], [-4.14, 7.83, 33.79], [-5.58, 11.05, 31.9], [-0.2, 8.29, 31.67], [-4.01, 9.32, 32.02], [-1.88, 10.16, 31.84], [-4.22, 8.04, 30.13], [-5.44, 12.42, 29.68], [-6.36, 7.32, 30.47], [-7.7, 8.75, 29.49], [-1.21, 1.85, 46.45], [-13.32, 14.08, 45.75], [1.52, 5.75, 45.6], [-0.19, 7.24, 46.05], [1.2, 3.98, 44.17], [-1.05, 2.96, 44.12], [-11.01, 16.14, 44.04], [-2.78, 4.79, 43.85], [-0.49, 7.14, 42.12], [1.24, 5.31, 41.98], [-13.31, 13.8, 41.95], [-1.07, 1.67, 41.89], [-2.62, 4.73, 40.08], [-11.06, 16.07, 39.94], [-1.02, 3.02, 39.96], [1.03, 4.04, 39.83], [-1.28, 1.73, 38.05], [-13.36, 13.77, 37.93], [1.28, 5.32, 37.91], [-0.31, 7.04, 37.8], [1.23, 3.96, 36.01], [-1.06, 3.0, 35.88], [-11.02, 16.09, 35.9], [-2.81, 4.81, 35.77], [-0.51, 7.13, 33.93], [1.25, 5.31, 33.91], [-13.36, 13.77, 33.81], [-1.09, 1.65, 33.75], [-2.58, 4.75, 31.89], [-11.09, 15.98, 31.72], [-1.0, 2.98, 31.83], [1.07, 3.99, 31.81], [-1.33, 1.91, 29.82], [-2.82, 5.99, 29.65], [1.32, 5.32, 29.94], [-0.46, 6.84, 29.5], [-7.37, 14.16, 46.45], [-5.63, 12.54, 45.75], [-9.24, 13.45, 45.6], [-10.96, 14.93, 46.05], [-9.57, 11.67, 44.17], [-7.2, 15.26, 44.12], [-7.94, 9.99, 44.04], [-8.93, 17.1, 43.85], [-11.26, 14.83, 42.12], [-9.53, 13.0, 41.98], [-5.62, 12.27, 41.95], [-7.23, 13.98, 41.89], [-8.77, 17.04, 40.08], [-7.98, 9.92, 39.94], [-7.18, 15.33, 39.96], [-9.74, 11.73, 39.83], [-7.43, 14.03, 38.05], [-5.67, 12.23, 37.93], [-9.49, 13.02, 37.91], [-11.08, 14.73, 37.8], [-9.54, 11.65, 36.01], [-7.21, 15.3, 35.88], [-7.94, 9.94, 35.9], [-8.97, 17.11, 35.77], [-11.29, 14.79, 33.96], [-9.56, 12.97, 33.92], [-5.64, 12.31, 33.86], [-7.3, 13.96, 33.74], [-8.82, 17.05, 31.85], [-7.79, 9.91, 31.78], [-7.25, 15.31, 31.82], [-9.72, 11.5, 31.84], [-7.49, 13.99, 29.88], [-13.52, 13.76, 29.55], [-9.59, 13.22, 30.43], [-11.12, 14.55, 29.57]], "relaxed_positions_A": [[-11.54, 16.15, 7.31], [-0.32, 2.31, 7.35], [0.32, 6.92, 7.34], [-4.61, 4.62, 9.02], [0.0, 4.62, 9.03], [2.31, 4.6, 10.67], [-2.31, 4.63, 10.67], [-2.31, 6.92, 12.3], [-2.31, 2.31, 12.3], [0.0, 2.31, 13.93], [0.0, 6.92, 13.93], [0.0, 0.0, 15.56], [0.0, 4.62, 15.56], [2.31, 4.62, 17.19], [-2.31, 4.62, 17.19], [-2.31, 6.92, 18.83], [-2.31, 2.31, 18.83], [0.0, 2.31, 20.46], [0.0, 6.92, 20.46], [0.0, 0.0, 22.09], [0.0, 4.62, 22.09], [2.28, 4.79, 23.66], [-2.31, 4.73, 23.72], [-11.33, 16.25, 25.1], [-2.12, 2.49, 25.36], [0.23, 1.8, 26.61], [0.0, 6.95, 27.0], [0.85, 4.14, 27.72], [-2.31, 6.92, 7.31], [-4.94, 6.93, 7.35], [-4.3, 11.54, 7.34], [-9.23, 9.23, 9.02], [-4.62, 9.23, 9.03], [-2.31, 9.22, 10.67], [-6.92, 9.25, 10.67], [-6.92, 11.54, 12.3], [-6.92, 6.92, 12.3], [-4.62, 6.92, 13.93], [-4.62, 11.54, 13.93], [-4.62, 4.62, 15.56], [-4.62, 9.23, 15.56], [-2.31, 9.23, 17.19], [-6.92, 9.23, 17.19], [-6.92, 11.54, 18.83], [-6.92, 6.92, 18.83], [-4.62, 6.92, 20.46], [-4.62, 11.54, 20.46], [-4.62, 4.62, 22.09], [-4.62, 9.23, 22.09], [-2.34, 9.21, 23.75], [-6.94, 9.13, 23.77], [-2.49, 6.98, 25.47], [-2.45, 11.45, 25.47], [-4.69, 6.37, 27.09], [-4.91, 11.51, 26.97], [-5.37, 9.01, 27.99], [-6.93, 11.53, 7.31], [-9.55, 11.54, 7.35], [-8.91, 16.15, 7.34], [0.0, 0.0, 9.02], [-9.23, 13.85, 9.03], [-6.92, 13.83, 10.67], [-11.54, 13.86, 10.67], [2.31, 2.31, 12.3], [-11.54, 11.54, 12.3], [-9.23, 11.54, 13.93], [-9.23, 16.15, 13.93], [-9.23, 9.23, 15.56], [-9.23, 13.85, 15.56], [-6.92, 13.85, 17.19], [-11.54, 13.85, 17.19], [2.31, 2.31, 18.83], [-11.54, 11.54, 18.83], [-9.23, 11.54, 20.46], [-9.23, 16.15, 20.46], [-9.23, 9.23, 22.09], [-9.23, 13.85, 22.09], [-6.94, 13.92, 23.74], [-11.48, 13.85, 23.63], [-7.18, 11.54, 25.25], [-11.42, 11.64, 25.41], [-9.24, 11.46, 27.16], [-9.16, 16.77, 26.89], [-9.21, 14.19, 27.67], [-4.28, 8.0, 46.46], [-2.54, 6.38, 45.77], [-6.16, 7.28, 45.62], [-7.87, 8.77, 46.06], [-1.87, 10.13, 44.18], [-4.12, 9.1, 44.13], [-0.24, 8.44, 44.06], [-5.84, 10.94, 43.86], [-8.17, 8.67, 42.13], [-6.44, 6.84, 42.0], [-2.53, 6.1, 41.96], [-4.14, 7.81, 41.9], [-5.68, 10.87, 40.09], [-0.28, 8.37, 39.95], [-4.09, 9.16, 39.98], [-2.03, 10.18, 39.84], [-4.34, 7.87, 38.06], [-2.58, 6.07, 37.95], [-6.4, 6.85, 37.92], [-7.99, 8.57, 37.81], [-1.84, 10.11, 36.03], [-4.12, 9.14, 35.89], [-0.24, 8.39, 35.92], [-5.88, 10.95, 35.78], [-8.19, 8.67, 33.99], [-6.41, 6.89, 33.98], [-2.56, 6.08, 33.83], [-4.13, 7.82, 33.82], [-5.57, 11.04, 31.91], [-0.19, 8.25, 31.66], [-4.02, 9.3, 32.03], [-1.88, 10.14, 31.85], [-4.23, 8.04, 30.12], [-5.45, 12.42, 29.69], [-6.37, 7.29, 30.47], [-7.7, 8.73, 29.49], [-1.2, 1.84, 46.46], [-13.31, 14.07, 45.77], [1.53, 5.74, 45.62], [-0.18, 7.23, 46.06], [1.21, 3.97, 44.18], [-1.04, 2.95, 44.13], [-11.01, 16.13, 44.06], [-2.77, 4.78, 43.86], [-0.48, 7.13, 42.13], [1.25, 5.3, 42.0], [-13.3, 13.8, 41.96], [-1.06, 1.66, 41.9], [-2.61, 4.72, 40.09], [-11.05, 16.07, 39.95], [-1.01, 3.01, 39.98], [1.04, 4.03, 39.84], [-1.27, 1.72, 38.06], [-13.35, 13.76, 37.95], [1.29, 5.32, 37.92], [-0.3, 7.03, 37.81], [1.24, 3.95, 36.03], [-1.05, 2.99, 35.89], [-11.01, 16.09, 35.92], [-2.8, 4.8, 35.78], [-0.51, 7.12, 33.95], [1.26, 5.31, 33.92], [-13.36, 13.77, 33.83], [-1.08, 1.65, 33.77], [-2.57, 4.73, 31.9], [-11.09, 15.98, 31.74], [-0.98, 2.97, 31.83], [1.08, 4.0, 31.83], [-1.34, 1.92, 29.82], [-2.8, 5.99, 29.68], [1.33, 5.28, 29.92], [-0.45, 6.81, 29.49], [-7.36, 14.15, 46.46], [-5.62, 12.53, 45.77], [-9.24, 13.44, 45.62], [-10.95, 14.93, 46.06], [-9.56, 11.66, 44.18], [-7.2, 15.26, 44.13], [-7.93, 9.98, 44.06], [-8.92, 17.09, 43.86], [-11.25, 14.82, 42.13], [-9.52, 12.99, 42.0], [-5.61, 12.26, 41.96], [-7.22, 13.97, 41.9], [-8.76, 17.03, 40.09], [-7.97, 9.91, 39.95], [-7.17, 15.32, 39.98], [-9.73, 11.72, 39.84], [-7.42, 14.03, 38.06], [-5.66, 12.22, 37.95], [-9.48, 13.01, 37.92], [-11.07, 14.72, 37.81], [-9.53, 11.64, 36.03], [-7.2, 15.3, 35.89], [-7.94, 9.93, 35.92], [-8.96, 17.1, 35.78], [-11.29, 14.78, 33.98], [-9.56, 12.96, 33.91], [-5.65, 12.3, 33.87], [-7.3, 13.95, 33.76], [-8.82, 17.05, 31.87], [-7.79, 9.88, 31.78], [-7.27, 15.3, 31.84], [-9.73, 11.48, 31.82], [-7.5, 13.99, 29.91], [-13.52, 13.78, 29.58], [-9.62, 13.21, 30.42], [-11.12, 14.57, 29.57]], "largest_force_eV_per_A": 0.047}, "notes_on_the_results": {"warnings": ["CdTe's bare levels, and so the dipole, are those of its partly filled plane, and may be far from a real surface's. So may the line-up, where the crystals hardly bond.", "The joined cell has rearranged, moving an atom of Cd in CdTe by 1.3 Å, and another search could end elsewhere.", "Alone, the slab of CdTe has rearranged, moving an atom of Cd by 1.6 Å. Its bare levels are that slab's, and the work is measured against it."]}, "run_times": ["structure search with the learned potential PET-MAD and D3 (192 atoms): 361 s on 16 vCPUs (AMD EPYC).", "r²SCAN+rVV10 potentials and edges of a bulk crystal in our DFT code, 2 runs (2 to 8 atoms): 4 to 5 s each on 16 vCPUs (AMD EPYC).", "HSE06 band edges of a bulk crystal in our DFT code, 2 runs (2 to 8 atoms): 9 to 10 s each on 16 vCPUs (AMD EPYC).", "r²SCAN+rVV10 relaxation of a slab in our DFT code, 5 runs (84 to 192 atoms): 130 to 921 s each on 16 vCPUs (AMD EPYC, Intel Xeon).", "r²SCAN+rVV10 single point of a slab in our DFT code, 5 runs (84 to 192 atoms): 55 to 514 s each on 16 vCPUs (AMD EPYC)."]}